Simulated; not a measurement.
{"material": "Im-3m Fe(100) on Pca2₁ CoAsS(010)", "family": "metals on semiconductors and insulators", "design": {"substrate": "CoAsS", "film": "Fe", "fit": 1}, "method": "One abrupt interface between two stoichiometric slabs in vacuum, at 0 K, with the film strained to the substrate. Indices are on the axes of each space group's standard setting. Each crystal was relaxed beforehand in r²SCAN+rVV10 in VASP. The learned potential PET-MAD ranked its faces and endings, and with D3 chose the arrangement, and but for magnetic metals and some other magnets set the film's thinning and inner displacements and each slab's far face, which DFT holds as they are. r²SCAN+rVV10 in our DFT code (PAW, 480 eV, dipole correction) relaxed up to 6 Å on each side of the interface, and the same atoms of each slab alone, for up to three pairs of endings. The values are those of the pair with the highest work of separation less the cost of its two cuts, which is the potential's less what the bare slabs gain in DFT. Band edges are those of the unstrained bulk crystals in HSE06, plus any spin–orbit shift from r²SCAN in VASP, lined up by the atoms' potentials in each slab's middle, and followed to the interface along any field there.", "check_against_measurements": {"summary": "The barriers were compared with published measurements on 249 pairs, whatever face was measured and with a pair's two barriers related by its measured gap, and were 0.45 eV off for electrons and 0.53 for holes (root mean square), with the largest misses on wide gaps. Their differences between two substrates under one metal beat predicting none, though for electrons only narrowly without the gaps of over 5 eV, but those between two metals on one substrate didn't: they were 0.44 eV off against 0.38, though 70% of those measured at 0.2 eV or more had the right sign. The works were compared with those of 62 pairs, mostly from liquid drops on ceramics or glass and then raised by 28% (the median by which the solid metals' calculated surface energies exceed their liquids' measured surface tensions), and were 0.76 J/m² too high on average, most of all on nitrides, SiC and diamond, and their differences were worse than predicting none (1.04 against 0.54 J/m²). The dipole is unchecked. Where two metals' barriers were calculated to differ by 0.65 eV or more, the measured difference was typically a third of that, so a ranking of metals is the calculation's, and may not hold in real contacts. The 25 electron barriers that were calculated at 0.6 eV or less, with 1.5 eV or more for holes, were 0.5 eV too low on average. About a fifth of the library was added after this comparison: most of its magnets, ordered alloys and semimetals, every crystal of over 24 atoms, and those with Pr, Nd or a noble gas. Eleven electron barriers with those metals, seven of them Cr's, were then 0.77 eV off, or 0.43 without Cr on BN, which was 2.2 eV too low. Three more were stopped unfinished.", "properties": {"electron barrier": {"bar": "missed, with an error in a change of substrate of 0.63 eV, against a bar of 0.40 and 1.31 for predicting no change", "least_change_taken_as_resolved": "0.65 eV"}, "hole barrier": {"bar": "missed, with an error in a change of substrate of 0.80 eV, against a bar of 0.40 and 1.71 for predicting no change", "least_change_taken_as_resolved": "0.8 eV"}}, "failed": {"a barrier's change between two metals on one substrate": "an error of 0.44 eV, against a bar of 0.40 and 0.38 for predicting no change", "work of separation": "an error in a change of 1.04 J/m², against a bar of 0.45 and 0.54 for predicting no change"}}, "known_limit": "Against measurements of liquid metals on crystals with a gap, this method's works of separation did worse than predicting no change. They are those of ideal, clean faces, and can be many times the measured ones, above all on diamond, SiC and nitrides.", "warnings": ["Nothing tests how far the two crystals would react in time, or whether this interface could be grown. Other faces, endings or oxygen contents can give very different values."], "substrate": {"formula": "CoAsS", "space_group": "Pca2_1", "lattice_lengths_A": [5.544, 5.55, 5.539], "face": "(010)", "cells_in_the_ending": 1, "outer_planes_before_relaxing": "S₂, Co₂ at 0.6 Å, As₂ at 1.3 Å, As₂ at 2.8 Å", "on_the_relaxed_bare_face": "each element's outermost atom lies at a depth of 0.0 Å for S, 0.7 Å for Co and 1.2 Å for As", "hse06_gap_eV": 1.78, "r2scan_rvv10_gap_without_spin_orbit_coupling_eV": 1.12, "spin_orbit_coupling_included": true, "bare_ionisation_energy_eV": 6.12, "bare_electron_affinity_eV": 4.33}, "film": {"formula": "Fe", "space_group": "Im-3m", "lattice_lengths_A": [2.855, 2.855, 2.855], "face": "(100)", "cells_in_the_ending": 1, "outer_planes_before_relaxing": "Fe, Fe at 1.4 Å, Fe at 2.9 Å", "note": "The lattice lengths are the unstrained crystal's, and the bare levels the strained film's.", "bare_work_function_eV": 3.93}, "fit": "4 cells of Fe(100) on 1 of CoAsS(010), with [010] along [001], in 30.7 Å² and 84 atoms; the film is strained by −2.9% and −3.0% in the plane and +3.2% along its normal", "values": {"electron_barrier_eV": 0.68, "hole_barrier_eV": 1.1, "work_of_separation_J_per_m2": 2.36, "shortest_distance_across_A": 2.27, "interface_dipole_eV": -1.09}, "standard_errors": {}, "definitions": {"electron_barrier_eV": "The substrate's conduction edge less the Fermi level.", "hole_barrier_eV": "The Fermi level less the substrate's valence edge.", "work_of_separation_J_per_m2": "The energy to part the interface into two relaxed slabs, with the film still strained.", "shortest_distance_across_A": "The shortest distance between an atom of the substrate and one of the film.", "interface_dipole_eV": "How far joining raises the film's levels against the substrate's, from where a common vacuum level puts them."}, "search": ["the learned potential PET-MAD, with D3's dispersion, relaxed 32 placings, and has a work of separation of 4.20 J/m² for this one", "CoAsS ends, before relaxing and in one cell of its face, in S₂, Co₂ at 0.6 Å, As₂ at 1.3 Å, As₂ at 2.8 Å", "the potential has no spin, and was given Cr in place of Fe", "in the search, ferromagnetic Fe kept its bulk's structure throughout"], "other_endings": [], "bonding": "shortest distance across 2.27 Å (Fe–S, the film's atom first); contacts within 1.17 times their covalent radii and 0.7 Å of both atoms' shortest: Fe–S 19.5 per nm² at 2.27–2.53 Å, Fe–Co 13.0 per nm² at 2.51–2.89 Å, Fe–As 3.3 per nm² at 2.63 Å", "structure": {"cell_A": [[5.539, 0.0, 0.0], [0.0, 5.544, 0.0], [0.0, 0.0, 48.0]], "symbols": "S S Co Co As As As As Co Co S S S S Co Co As As As As Co Co S S S S Co Co As As As As Co Co S S S S Co Co As As As As Co Co S S Fe Fe Fe Fe Fe Fe Fe Fe Fe Fe Fe Fe Fe Fe Fe Fe Fe Fe Fe Fe Fe Fe Fe Fe Fe Fe Fe Fe Fe Fe Fe Fe Fe Fe Fe Fe", "substrate_atoms": 48, "positions_from_the_learned_potential_A": [[3.51, 4.84, 7.0], [0.74, 3.47, 7.0], [5.51, 5.44, 7.68], [2.74, 2.87, 7.68], [2.1, 0.67, 8.19], [4.87, 2.1, 8.19], [4.87, 4.87, 9.75], [2.1, 3.44, 9.75], [2.76, 0.04, 10.45], [5.53, 2.73, 10.45], [0.68, 0.66, 11.04], [3.45, 2.11, 11.05], [3.44, 4.89, 12.49], [0.67, 3.43, 12.49], [0.0, 5.52, 13.11], [2.77, 2.8, 13.11], [2.12, 0.66, 13.82], [4.89, 2.11, 13.82], [4.89, 4.88, 15.27], [2.12, 3.44, 15.27], [2.77, 0.03, 15.99], [0.0, 2.74, 15.99], [0.67, 0.65, 16.6], [3.44, 2.12, 16.6], [3.44, 4.89, 18.04], [0.67, 3.43, 18.04], [0.0, 5.52, 18.66], [2.77, 2.8, 18.66], [2.12, 0.66, 19.37], [4.89, 2.11, 19.37], [4.89, 4.88, 20.82], [2.12, 3.44, 20.82], [2.77, 0.03, 21.54], [0.0, 2.74, 21.54], [0.67, 0.65, 22.15], [3.44, 2.12, 22.15], [3.43, 4.89, 23.6], [0.69, 3.43, 23.58], [5.53, 5.5, 24.22], [2.77, 2.81, 24.2], [2.1, 0.67, 24.91], [4.91, 2.11, 24.87], [4.83, 4.78, 26.37], [2.07, 3.49, 26.45], [2.82, 0.0, 27.06], [0.0, 2.76, 27.02], [0.73, 0.56, 27.98], [3.57, 1.96, 27.45], [2.13, 1.92, 41.0], [3.51, 0.54, 39.52], [2.13, 1.92, 38.05], [3.51, 0.54, 36.58], [2.13, 1.92, 35.1], [3.51, 0.54, 33.63], [2.13, 1.92, 32.16], [3.51, 0.54, 30.68], [2.13, 1.92, 29.21], [4.9, 1.92, 41.0], [0.74, 0.54, 39.52], [4.9, 1.92, 38.05], [0.74, 0.54, 36.58], [4.9, 1.92, 35.1], [0.74, 0.54, 33.63], [4.9, 1.92, 32.16], [0.74, 0.54, 30.68], [4.9, 1.92, 29.21], [2.13, 4.7, 41.0], [3.51, 3.31, 39.52], [2.13, 4.7, 38.05], [3.51, 3.31, 36.58], [2.13, 4.7, 35.1], [3.51, 3.31, 33.63], [2.13, 4.7, 32.16], [3.51, 3.31, 30.68], [2.13, 4.7, 29.21], [4.9, 4.7, 41.0], [0.74, 3.31, 39.52], [4.9, 4.7, 38.05], [0.74, 3.31, 36.58], [4.9, 4.7, 35.1], [0.74, 3.31, 33.63], [4.9, 4.7, 32.16], [0.74, 3.31, 30.68], [4.9, 4.7, 29.21]], "relaxed_positions_A": [[3.51, 4.84, 7.0], [0.74, 3.47, 7.0], [5.51, 5.44, 7.68], [2.74, 2.87, 7.68], [2.1, 0.67, 8.19], [4.87, 2.1, 8.19], [4.87, 4.87, 9.75], [2.1, 3.44, 9.75], [2.76, 0.04, 10.45], [5.53, 2.73, 10.45], [0.68, 0.66, 11.04], [3.45, 2.11, 11.05], [3.44, 4.89, 12.49], [0.67, 3.43, 12.49], [0.0, 5.52, 13.11], [2.77, 2.8, 13.11], [2.12, 0.66, 13.82], [4.89, 2.11, 13.82], [4.89, 4.88, 15.27], [2.12, 3.44, 15.27], [2.77, 0.03, 15.99], [0.0, 2.74, 15.99], [0.67, 0.65, 16.6], [3.44, 2.12, 16.6], [3.44, 4.89, 18.04], [0.67, 3.43, 18.04], [0.0, 5.52, 18.66], [2.77, 2.8, 18.66], [2.12, 0.66, 19.37], [4.89, 2.11, 19.37], [4.89, 4.88, 20.82], [2.12, 3.44, 20.82], [2.77, 0.03, 21.54], [0.0, 2.74, 21.54], [0.67, 0.65, 22.15], [3.44, 2.12, 22.15], [3.43, 4.9, 23.6], [0.68, 3.43, 23.59], [5.54, 5.51, 24.22], [2.77, 2.81, 24.2], [2.11, 0.68, 24.92], [4.9, 2.11, 24.9], [4.87, 4.82, 26.41], [2.13, 3.48, 26.41], [2.81, 0.02, 27.06], [0.04, 2.74, 27.06], [0.77, 0.7, 27.86], [3.56, 2.0, 27.51], [2.07, 1.94, 41.14], [3.45, 0.56, 39.66], [2.07, 1.94, 38.19], [3.45, 0.56, 36.72], [2.07, 1.94, 35.24], [3.45, 0.56, 33.76], [2.08, 1.93, 32.25], [3.47, 0.51, 30.75], [2.12, 2.0, 29.3], [4.84, 1.94, 41.14], [0.69, 0.56, 39.66], [4.84, 1.94, 38.19], [0.69, 0.56, 36.72], [4.84, 1.94, 35.24], [0.69, 0.56, 33.76], [4.84, 1.93, 32.26], [0.69, 0.53, 30.75], [4.86, 2.02, 29.36], [2.07, 4.71, 41.14], [3.45, 3.33, 39.66], [2.07, 4.71, 38.19], [3.45, 3.33, 36.72], [2.07, 4.71, 35.24], [3.45, 3.32, 33.75], [2.06, 4.72, 32.27], [3.44, 3.36, 30.79], [1.94, 4.55, 29.18], [4.84, 4.71, 41.14], [0.69, 3.33, 39.66], [4.84, 4.71, 38.19], [0.69, 3.33, 36.72], [4.84, 4.71, 35.24], [0.68, 3.32, 33.76], [4.83, 4.73, 32.28], [0.65, 3.35, 30.81], [4.7, 4.67, 29.02]], "largest_force_eV_per_A": 0.073}, "run_times": ["structure search with the learned potential PET-MAD and D3 (84 atoms): 117 s on 16 vCPUs (AMD EPYC).", "r²SCAN+rVV10 potentials and edges of a bulk crystal in our DFT code (12 atoms): 11 s on 16 vCPUs (Intel Xeon).", "HSE06 band edges of a bulk crystal in our DFT code (12 atoms): 16 s on 16 vCPUs (AMD EPYC).", "r²SCAN+rVV10 relaxation of a slab in our DFT code, 3 runs (36 to 84 atoms): 95 to 3,771 s each on 16 vCPUs (Intel Xeon).", "r²SCAN+rVV10 single point of a slab in our DFT code, 3 runs (36 to 84 atoms): 63 to 939 s each on 16 vCPUs (Intel Xeon)."]}